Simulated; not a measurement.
{"property": "segregation of a dopant, solute or vacancy to a planar fault", "host": "InSb", "host_structure": "zinc-blende", "fault": "intrinsic stacking fault on (1 1 1)", "guest": "interstitial Li, at a charge of +1", "series": ["Interstitials at the intrinsic stacking fault on (1 1 1) in zinc-blende InSb"], "definition": "A segregation energy is that of the cell with the guest at a site, less that with it at the reference, 9.0 Å from the fault's middle. A negative one means that the fault binds the guest. The cell has a uniform background of opposite charge, and no free carriers. The record is for this charge alone, which needn't be the stable one. The fault is polar: in r²SCAN an electron's potential energy steps by +0.004 eV across it, as the height rises towards the cation face. So a positive guest lies 0.004 eV higher anywhere below the fault, until free carriers screen the step. Its energies are shifted to count from the crystal on the other side, with the repeated cell's own field taken out. Every method takes r²SCAN's step, so they agree more than they otherwise would. ", "method": "r²SCAN in VASP 6.6.1, with plane waves and PAW, in a fixed periodic cell of 120 sites, in which the faults lie 19 Å apart and the guest 16.1 Å from its images. The learned potential PET-MAD, which knows no charge, relaxed 20 starts, in the empty spheres and bonds near the fault and far from it. r²SCAN relaxed every atom from 17 starts, among them the potential's lowest forms, shaken and without symmetry. It took the PAW files Sb_GW, In and Li_sv, and our own optimiser moved the atoms. Any Bader charges are critic2's, on VASP's grid, and any moments are within the PAW spheres. The plane waves had a cutoff of 520 eV, with Gaussian smearing of 0.01 eV, and energies are taken to zero width. The k-mesh was 2×2×1, shifted off Γ. Each final structure was run with and without spin, unless it had closed shells and a gap of over 0.4 eV, and the lower state kept. HSE06 and PBEsol repeated the main sites as single points on r²SCAN's structures, at 520 and 520 eV. The structures were scaled by 0.996 for PBEsol, which brings the pure host to that functional's own volume. HSE06 began from r²SCAN's spin, at the one k-point (¼, ¼, ¼) and with a coarser grid for the orbitals, and its energies add r²SCAN's change from those to its own mesh and grid. There is no spin–orbit coupling, and no vibration or temperature. Neighbours are listed out to 3.47 Å, or to 1.22 times the nearest one's distance if that is more. The clean fault's and the perfect crystal's values are from smaller cells, with their own meshes and cutoffs. VASP's warning BRMIX is harmless where it comes from starting a charged cell with neutral atoms' densities.", "known_errors": "No segregation energy has been checked against a measurement. Wider or longer cells moved ten guests' energies by 0.003 eV (3%) on average, and at most by 0.019. A search with about three times the starts, and harder shakes, changed one of 32 cases drawn at random by over 0.01 eV: an interstitial H, by 0.08. None of those guests had a lone pair. Any checks and tests that are quoted were made in another program, our DFT code, on like cells. On 33 cases in semiconductors, the two programs' segregation energies differed on average by 0.005 eV (2%) in r²SCAN and 0.004 (2%) in HSE06, and at most by 0.04 of 1.5 eV.", "segregation_energy_on_the_lowest_site_found_in_the_fault's_own_layers_eV": {"r2SCAN": 0.091, "HSE06": 0.094, "PBEsol": 0.057}, "agreement": "The methods agree on the sign. They span 0.037, or 46% of their mean size.", "lowest_site_near_the_fault": {"height_ang": -5.22, "segregation_energy_eV": {"r2SCAN": -0.006, "HSE06": -0.004, "PBEsol": -0.006}}, "sites": [{"height_ang": -1.64, "segregation_energy_eV": {"r2SCAN": 0.091, "HSE06": 0.094, "PBEsol": 0.057}, "r2SCAN": {"neighbours_ang": "3 Sb at 2.932, 3 In at 3.250, 3 In at 3.458", "bader_charge_e": 0.9, "gap_on_a_mesh_that_misses_the_band_edges_eV": 1.24}}, {"height_ang": 2.1, "segregation_energy_eV": {"r2SCAN": 0.095}, "r2SCAN": {"neighbours_ang": "3 Sb at 2.958, 3 In at 3.219, 3 In at 3.495", "bader_charge_e": 0.9, "gap_on_a_mesh_that_misses_the_band_edges_eV": 1.23}}, {"height_ang": 3.81, "segregation_energy_eV": {"r2SCAN": 0.302}, "r2SCAN": {"neighbours_ang": "3 Sb at 2.753, 3 In at 2.875", "bader_charge_e": 0.9, "gap_on_a_mesh_that_misses_the_band_edges_eV": 1.23}}, {"height_ang": 5.21, "segregation_energy_eV": {"r2SCAN": 0.152}, "r2SCAN": {"neighbours_ang": "2 In at 2.963, 1 In at 2.992, 1 In at 3.001, 1 Sb at 3.215, 2 Sb at 3.254, 2 Sb at 3.263, 1 Sb at 3.304", "bader_charge_e": 0.9, "gap_on_a_mesh_that_misses_the_band_edges_eV": 1.22}}, {"height_ang": -5.22, "segregation_energy_eV": {"r2SCAN": -0.006, "HSE06": -0.004, "PBEsol": -0.006}, "r2SCAN": {"neighbours_ang": "3 Sb at 2.869, 1 Sb at 2.877, 3 In at 3.329, 3 In at 3.336", "bader_charge_e": 0.9, "gap_on_a_mesh_that_misses_the_band_edges_eV": 1.23}}, {"height_ang": 5.68, "segregation_energy_eV": {"r2SCAN": 0.304}, "r2SCAN": {"neighbours_ang": "2 Sb at 2.762, 1 Sb at 2.765, 3 In at 2.871", "bader_charge_e": 0.9, "gap_on_a_mesh_that_misses_the_band_edges_eV": 1.22}}, {"height_ang": 8.98, "segregation_energy_eV": {"r2SCAN": 0.159}, "r2SCAN": {"neighbours_ang": "2 In at 2.957, 2 In at 3.002, 1 Sb at 3.198, 4 Sb at 3.257, 1 Sb at 3.321", "bader_charge_e": 0.9, "gap_on_a_mesh_that_misses_the_band_edges_eV": 1.22}}, {"height_ang": -9.01, "role": "the reference", "stands_at_eV": 0.004, "r2SCAN": {"neighbours_ang": "4 Sb at 2.871, 6 In at 3.330", "bader_charge_e": 0.9, "gap_on_a_mesh_that_misses_the_band_edges_eV": 1.22}}], "clean_fault_r2SCAN": {"energy_mJ_per_m2": 34.8, "expansion_along_the_normal_ang": 0.02, "volume_for_each_site_ang3": 35.42}, "perfect_crystal_r2SCAN": {"space_group": "F-43m (216)", "unstrained_cell_to_which_the_indices_refer": {"a_ang": 6.566, "b_ang": 6.566, "c_ang": 6.566, "alpha": 90.0, "beta": 90.0, "gamma": 90.0}, "bulk_modulus_at_fixed_shape_and_sites_GPa": 43, "unstrained_gap_on_its_own_denser_mesh_eV": 0.0}, "structures_r2SCAN": {"about": "The atoms are those nearest the guest, in Å from it, with z along the fault's normal.", "cell_ang": [[13.928, -8.041, 0.0], [0.0, 16.083, 0.0], [0.0, 0.0, 18.974]], "at_a_height_of_-1.64_ang": ["Li 0.000 0.000 0.000", "Sb 2.330 1.345 1.163", "Sb -0.001 -2.692 1.163", "Sb -2.331 1.345 1.163", "In 0.000 -2.750 -1.731", "In 2.382 1.375 -1.732", "In -2.382 1.376 -1.732", "In 2.351 -1.359 2.140", "In -0.001 2.716 2.140", "In -2.353 -1.359 2.140", "Sb -2.313 -1.335 -2.636", "Sb 2.312 -1.335 -2.636", "Sb 0.000 2.670 -2.636"], "at_the_reference": ["Li 0.000 0.000 0.000", "Sb -2.344 -1.352 0.956", "Sb 0.000 0.002 -2.870", "Sb 2.346 -1.352 0.957", "Sb 0.000 2.710 0.956", "In 0.001 -2.717 1.922", "In -2.354 -1.357 -1.923", "In 2.355 -1.358 -1.922", "In 2.355 1.362 1.921", "In -2.355 1.362 1.921", "In 0.000 2.722 -1.922"]}, "run_times": ["r²SCAN relaxation of the perfect crystal, in VASP (2 atoms): 174 s on 16 vCPUs (AMD EPYC).", "r²SCAN relaxation of a fault, with single points of it and of the perfect crystal, in VASP, 2 runs (10 to 28 atoms): 151 to 492 s each on 32 vCPUs (Intel Xeon).", "a search of a guest's sites and forms on the learned potential PET-MAD (120 atoms): 105 s on 16 vCPUs (AMD EPYC).", "r²SCAN runs of the wide cell without a guest, in VASP, 2 runs (120 atoms): 677 to 1,441 s each on 32 vCPUs (AMD EPYC, Intel Xeon).", "r²SCAN relaxation and single point of a guest at one site, in VASP, 17 runs (121 atoms): 1,561 to 16,795 s each on 32 vCPUs (AMD EPYC, Intel Xeon).", "HSE06 single points on r²SCAN's structures, in VASP, 3 runs (121 atoms): 2,355 to 2,583 s each on 32 vCPUs (AMD EPYC, Intel Xeon).", "PBEsol search for the perfect crystal's volume, in VASP (2 atoms): 21 s on 16 vCPUs (Intel Xeon).", "PBEsol single points on r²SCAN's structures, in VASP, 3 runs (121 atoms): 296 to 328 s each on 32 vCPUs (AMD EPYC)."]}